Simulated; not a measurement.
{"formula": "Sc7BiP5", "space_group": "Cmcm", "property": "orbital make-up of the electronic states", "method": {"name": "r²SCAN, with Löwdin's projections of the states", "program": "our DFT code", "known_error": "In our tests on 61 crystals, our DFT code and VASP agreed within 0.05 eV on a centre and 1 point on a share nine times in ten, but another choice of orbitals often changes a share by 10 to 60% of itself, and typically moves a centre by 0.1 eV, or by 0.3 for an early metal's d and 0.7 for a metal's p."}, "notes": ["Our DFT code projects the states on free atoms' orbitals, made orthogonal by Löwdin's method, and our own script averages over energy, so counts and shares are approximate.", "A shell's centre is the mean energy of the middle 80% of its filled states, over all its element's atoms, and its marks are the means around their 10% and 90% points. Its count includes its share of the bonds, so a formally empty shell has one too.", "Energies are from the Fermi level, and states are counted down to −17 eV. A shell may have gaps between its marks, so its centre is a mean and needn't be a level. Weight in a distant band can pull a mark far out, and the centre too.", "Densities of states are of both spins, and are converged to about 5%, except beside narrow peaks and in dips. Those at the Fermi level are averaged over about 0.1 eV, so beside a steep edge they take in its tail.", "The rest of the states lies in shells that aren't named, such as most elements' outer s, or in no orbital, as between the atoms. Most metals' empty p shells aren't projected on, so their neighbours' counts and shares take in part of that weight.", "The d shell of Sc is wide enough to take in part of the neighbours' states, so its weight in the filled states and at the Fermi level can be too high.", "These states are calculated without spin–orbit coupling, which would split Bi 6p."], "structure": {"cell": {"a": 3.828, "b": 12.425, "c": 22.407}, "sites": [["Sc", "4c", 0, 0.4822, 0.25], ["Sc", "8f", 0, 0.0916, 0.6034], ["Sc", "8f", 0, 0.1706, 0.1715], ["Sc", "8f", 0, 0.3638, 0.5344], ["Bi", "4c", 0, 0.7995, 0.25], ["P", "4a", 0, 0, 0], ["P", "8f", 0, 0.272, 0.0726], ["P", "8f", 0, 0.4591, 0.6409]], "relaxed_in": "r²SCAN", "starting_structure": "a guess, made by putting other elements into another crystal's structure, and relaxing or resizing it with learned potentials"}, "values": {"filled_shells": {"Sc 3d": {"electrons_per_atom": 1.8, "centre_eV": -2.56, "lower_mark_eV": null, "upper_mark_eV": -0.4}, "Bi 6s": {"electrons_per_atom": 1.7, "centre_eV": -11.25, "lower_mark_eV": -11.8, "upper_mark_eV": -9.9}, "Bi 6p": {"electrons_per_atom": 4.0, "centre_eV": -2.78, "lower_mark_eV": -4.4, "upper_mark_eV": -1.4}, "P 3p": {"electrons_per_atom": 4.1, "centre_eV": -3.16, "lower_mark_eV": -4.6, "upper_mark_eV": -2.0}}, "states_at_the_fermi_level_per_eV_per_atom": 0.3, "mean_states_per_eV_per_atom_in_ranges_from_the_fermi_level": {"−1.5 to 0 eV": 0.22, "−0.3 to 0 eV": 0.31, "0 to 0.3 eV": 0.32, "0 to 1.5 eV": 0.54}, "shares_at_the_fermi_level_percent": {"Sc 3d": 82, "P 3p": 6, "Bi 6p": 2, "the rest": 10}, "states_at_the_fermi_level_per_eV_per_atom_of_its_element": {"Sc 3d": 0.45, "Bi 6s": 0.003, "Bi 6p": 0.085, "P 3p": 0.045}}, "ground_state": {"method": "r²SCAN", "program": "our DFT code", "energy_above_hull_meV_per_atom": 0, "magnetic_order": "none"}, "notes_on_the_results": {"notes": ["Part of Sc 3d lies far down, among the s bands, which pull its lower mark down to −7.2 eV, so that isn't given as a value.", "Within 1.5 eV of the Fermi level the density of states, per eV and atom and averaged over about 0.1 eV, is highest (0.87) at the upper end of that range. Within 1.5 eV of the Fermi level it is lowest (0.052) at −0.95 eV."]}, "run_times": {"this_property": ["Our DFT code, r²SCAN single point with density of states (26 atoms, 300 k-points, 972-point k-mesh for the density of states): 2.6 min on 16 vCPUs (AMD EPYC)."]}}